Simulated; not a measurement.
{"formula": "SrTiSi3O9", "space_group": "P-6c2", "property": "lattice thermal conductivity", "of": {"temperature_K": 300}, "method": {"name": "the phonons' Boltzmann equation with three-phonon, four-phonon and isotope scattering, and wave-like tunnelling between branches, on forces from r²SCAN", "program": "The DFT code, phono3py 4.13 and FourPhonon 1.3, with our own scripts for the force constants", "known_error": "In our test of r²SCAN near 300 K on 44 crystals that are bonded in three dimensions, it lay typically 13% above single crystals' measured values and 50% above polycrystals', and one in ten was off by a factor of 2."}, "notes": ["The crystal is taken as perfectly ordered, and any mixing of its elements on one kind of site, as in a solid solution, would usually lower the conductivity, and greatly if their masses differ widely.", "The conductivity is a mean over directions, for the perfect lattice as it is at 0 K, whether or not that survives to this temperature.", "The force constants were fitted to the forces in 50 randomly displaced supercells, with Born charges found by perturbation theory with r²SCAN.", "The strongest bonds set the cubic forces' share, which says little of a loosely held atom.", "The carriers' medians are weighted by the heat that each mode carries, and that of the free path needn't be the product of the other two. These medians follow whichever modes still carry the heat, so more scattering can raise them.", "Branches are counted from the lowest at each wavevector.", "The phonons' mesh has 245 wavevectors, and a listed mode's share of the heat is that of all its equivalent wavevectors together. The modes nearest Γ also stand for the longer waves that the mesh misses, so their shares, and those of the lowest frequencies, depend on the mesh.", "Tunnelling between branches is in the conductivity, and is left out of the shares of the heat and of the medians.", "An element's sites are numbered in the order in which the structure lists them.", "Wavevectors q are in the reciprocal axes of the conventional cell.", "The remaining notes are on the crystal's structure and ground state.", "In a wide-gap oxide of Ti, V, Nb, Ta, Mo or W, the gap in r²SCAN is typically 0 to 15% below the measured edge of absorption, by our tests."], "structure": {"cell": {"a": 6.515, "c": 9.82}, "sites": [["Sr", "2a", 0, 0, 0], ["Ti", "2c", "1/3", "2/3", 0], ["Si", "6k", 0.4383, 0.0429, 0.25], ["O", "6k", 0.4104, 0.2791, 0.25], ["O", "12l", 0.0978, 0.4086, 0.1124]], "relaxed_in": "r²SCAN", "starting_structure": "a guess, made by putting other elements into a known structure and scaling its cell"}, "values": {"conductivity_W_per_m_K": 3.0, "conductivity_by_axis_W_per_m_K": {"a": 2.5, "b": 2.5, "c": 4.0}, "isotopically_pure_conductivity_W_per_m_K": 3.0, "conductivity_in_100_nm_grains_W_per_m_K": 2.5, "conductivity_by_axis_within_one_100_nm_grain_W_per_m_K": {"a": 2.0, "b": 2.0, "c": 3.5}, "frequency_below_which_heat_is_carried_in_100_nm_grains_cm-1": {"50%": 114, "90%": 391}, "percent_of_heat_by_the_lowest_three_branches_in_100_nm_grains": 39, "lattice_thermal_diffusivity_mm2_per_s": 1.4, "isochoric_heat_capacity_MJ_per_m3_K": 2.1, "heat_carriers": {"median_free_path_nm": 6.3, "median_speed_km_per_s": 3.0, "median_lifetime_ps": 2.9, "percent_of_heat_capacity_that_carries_half_the_heat": 1.4}, "frequency_below_which_heat_is_carried_cm-1": {"50%": 77, "90%": 356}, "percent_of_heat_by_frequency_cm-1": {"0 to 50": 29, "50 to 100": 27, "100 to 150": 11, "150 to 200": 6, "200 to 250": 4, "250 to 300": 4, "300 to 350": 8, "350 to 400": 3, "400 to 450": 2, "450 to 500": 2, "over 500": 3}, "percent_of_heat_by_branch": {"1": 17, "2": 23, "3": 10, "4": 1, "5": 2, "6": 2, "7 to 84": 46}, "modes_that_carry_the_most_heat": [{"branch": 2, "at": "q = (1/7, 0, 1/5)", "equivalent_wavevectors": 12, "frequency_cm-1": 45, "speed_km_per_s": 3.7, "lifetime_ps": 20, "percent_of_heat": 10.0}, {"branch": 3, "at": "q = (1/7, 0, 0)", "equivalent_wavevectors": 6, "frequency_cm-1": 62, "speed_km_per_s": 6.9, "lifetime_ps": 6.0, "percent_of_heat": 6.2}, {"branch": 1, "at": "q = (1/7, 0, 0)", "equivalent_wavevectors": 6, "frequency_cm-1": 34, "speed_km_per_s": 3.7, "lifetime_ps": 17, "percent_of_heat": 5.0}, {"branch": 2, "at": "q = (1/7, 0, 0)", "equivalent_wavevectors": 6, "frequency_cm-1": 35, "speed_km_per_s": 3.8, "lifetime_ps": 14, "percent_of_heat": 4.5}, {"branch": 1, "at": "q = (1/7, 0, 1/5)", "equivalent_wavevectors": 12, "frequency_cm-1": 43, "speed_km_per_s": 3.4, "lifetime_ps": 9.6, "percent_of_heat": 4.0}, {"branch": 3, "at": "q = (0, 0, 1/5)", "equivalent_wavevectors": 2, "frequency_cm-1": 55, "speed_km_per_s": 7.1, "lifetime_ps": 8.4, "percent_of_heat": 2.6}, {"branch": 1, "at": "q = (0, 0, 1/5)", "equivalent_wavevectors": 2, "frequency_cm-1": 29, "speed_km_per_s": 4.2, "lifetime_ps": 20, "percent_of_heat": 2.2}, {"branch": 2, "at": "q = (0, 0, 1/5)", "equivalent_wavevectors": 2, "frequency_cm-1": 29, "speed_km_per_s": 4.2, "lifetime_ps": 20, "percent_of_heat": 2.2}], "heat_capacity_weighted_anharmonic_linewidth_percent_of_frequency": 2.1, "cubic_forces_at_classical_thermal_displacements_percent_of_harmonic": 13, "four_phonon_percent_of_heat_carrying_phonons_scattering": 8, "tunnelling_percent_of_conductivity": 19}, "ground_state": {"method": "r²SCAN", "program": "dft", "energy_above_hull_meV_per_atom": 8, "magnetic_order": "none"}, "notes_on_the_results": {"notes": ["The conductivity would be 8% higher without four-phonon scattering, and unchanged in the relaxation-time approximation.", "Our own correction for the longest sound waves, which phono3py's mesh samples poorly, gives 12% of the conductivity.", "The grains' walls are taken to scatter every phonon. The conductivity in grains includes 0.56 W/(m K) of tunnelling, which was calculated again with the walls' scattering added to the modes' widths. The values by axis within one grain include tunnelling.", "Tunnelling isn't calculated again for the mean values without four-phonon scattering and with one isotope of each element, but is held at 0.56 W/(m K).", "By the fitted force constants, the lowest optical mode at Γ is 84 cm⁻¹, moving the atoms mostly along c, with 74% of its kinetic energy on Sr and 13% on O; and the lowest mode of the waves that double the cell, at M, is 43 cm⁻¹, moving the atoms mostly along c, with 71% of its kinetic energy on Sr and 25% on O (18% on O2). A mode can be low because its atoms are heavy, so these shares needn't show which atom is held most loosely.", "A separate calculation of its harmonic spectrum, by frozen waves, found no imaginary mode at its own wavevectors."]}, "run_times": {"this_property": ["Drawing of randomly displaced supercells: 2 s on 4 vCPUs (Intel Xeon).", "r²SCAN single point, 50 runs: from 8 s (84 atoms, 4 k-points) to 33 s (140 atoms, 6 k-points) on 16 vCPUs (AMD EPYC), summing to 14 min.", "r²SCAN single point, 4 runs: from 13 s (112 atoms, 1 k-point) to 18 s (84 atoms, 2 k-points) on 4 vCPUs (AMD EPYC), summing to 65 s.", "r²SCAN DFPT permittivity and Born charges with their ground state (28 atoms, 48 k-points, further k-points of its own for the field's response): 21 s on 16 vCPUs (AMD EPYC).", "phono3py and FourPhonon, phonon Boltzmann transport with three-phonon scattering and randomly sampled four-phonon processes, after a fit of force constants to given forces (28 atoms, 245 three-phonon q-points): 3.4 min on 16 vCPUs (AMD EPYC).", "Together these used 4.7 vCPU-hours."]}}